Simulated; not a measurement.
{"formula": "LaPdPtIn2", "space_group": "P4/nmm", "property": "Bader charges", "method": {"name": "r²SCAN, with Bader's analysis of the density", "program": "our DFT code", "known_error": "In our tests on over 100 crystals, our DFT code's and VASP's mean charges of an element differed by 0.01 e in the median, and by about 0.3 e at most, in perchlorates, where our DFT code's match a calculation with all the electrons."}, "notes": ["Sites are numbered by element in the order of the structure's list, and are given only where an element's atoms differ by 0.05 e or more.", "A Bader charge is not an oxidation state: in a salt it's usually smaller, and in an alloy it also counts how the atoms share the space.", "Our own script averages the atoms' charges, and gives any maximum of the density on a bond between two like atoms of a non-metal or metalloid to those atoms.", "Electrons between the atoms, as in an electride, count as an atom's unless the density has a maximum there.", "The values leave out spin–orbit coupling."], "values": {"mean_charges_e": {"La": 1.66, "Pd": -0.83, "Pt": -1.54, "In": 0.35}, "charges_of_unlike_sites_e": {"In1": 0.4, "In2": 0.3}, "mean_basin_volumes_Å3": {"La": 23.6, "Pd": 22.8, "Pt": 28.2, "In": 19.8}}, "structure": {"origin_choice": 2, "cell": {"a": 4.598, "c": 10.809}, "sites": [["La", "2c", 0.25, 0.25, 0.249], ["Pd", "2a", 0.75, 0.25, 0], ["Pt", "2c", 0.25, 0.25, 0.6365], ["In", "2b", 0.75, 0.25, 0.5], ["In", "2c", 0.25, 0.25, 0.8786]], "relaxed_in": "r²SCAN", "starting_structure": "a guess, made by putting other elements into a known structure and scaling its cell"}, "ground_state": {"method": "r²SCAN", "program": "our DFT code", "energy_above_hull_meV_per_atom": 56, "magnetic_order": "none"}, "run_times": {"this_property": ["Our DFT code, r²SCAN single point with Bader charges (10 atoms, 384 k-points): 49 s on 4 vCPUs (Intel Xeon)."]}}